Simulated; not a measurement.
{"formula": "Mn3P2", "space_group": "C2/m", "property": "plasma frequency and Fermi velocity", "method": {"name": "r²SCAN", "program": "The DFT code and BoltzTraP2 26.3.1", "known_error": "In our tests on 28 metals, its plasma frequencies missed the measured ones by 13% in the median and were mostly too high, most of all in the magnets Fe and FeSn, at 1.7 and 2.6 times the measured."}, "notes": ["BoltzTraP2 interpolated the bands from 1539 irreducible k-points. The sums over the Fermi surface are at 300 K, without spin–orbit coupling. The plasma frequency is Drude's, unscreened. All electrons are taken to have one mean free path λ, which isn't calculated. Correlations that make electrons heavier are left out.", "These are the figures of the magnetic order that is given, and can change much with that order.", "The remaining notes are on the crystal's structure and ground state.", "r²SCAN can give a metal moments that are too large, or that the real one lacks, and can choose the wrong order.", "r²SCAN's large moments on Mn made several metals' volumes over 5% too large in our tests."], "values": {"plasma_frequency_eV": 2.04, "rms_fermi_velocity_1e5_m_per_s": 2.2, "resistivity_times_mean_free_path_1e-16_ohm_m2": 28.2, "lowest_plasma_frequency_eV": 1.81, "highest_plasma_frequency_eV": 2.32, "resistivity_times_mean_free_path_along_best_axis_1e-16_ohm_m2": 22.3, "resistivity_times_mean_free_path_along_worst_axis_1e-16_ohm_m2": 36.8}, "structure": {"cell": {"a": 12.542, "b": 3.351, "c": 8.842, "beta": 133.07}, "sites": [["Mn", "2a", 0, 0, 0], ["Mn", "2d", 0, 0.5, 0.5], ["Mn", "4i", 0.1216, 0, 0.4153], ["Mn", "4i", 0.2148, 0, 0.8372], ["P", "4i", 0.2507, 0, 0.3209], ["P", "4i", 0.4432, 0, 0.175]], "relaxed_in": "r²SCAN", "starting_structure": "a guess, made by putting other elements into another crystal's structure, and relaxing or resizing it with learned potentials"}, "ground_state": {"method": "r²SCAN", "program": "dft", "energy_above_hull_meV_per_atom": 0, "magnetic_order": "antiferromagnetic"}, "notes_on_the_results": {"notes": ["The plasma frequency is 2.32 eV along b, 1.97 at 14° from the normal to the ab plane and 1.81 at 14° from a, with a root mean square of 2.04. On their own k-mesh, these sums have 0.45 states per eV and atom at the Fermi level.", "The resistivity times λ is 22.3 × 10⁻¹⁶ Ω m² along b, 29.0 at 19° from the normal to the ab plane and 36.8 at 19° from a, with a harmonic mean of 28.2."]}, "run_times": {"this_property": ["r²SCAN single point with band energies, 11 runs (20 atoms, 378 k-points, spin-polarised): from 43 s (bands at 85 k-points) to 4.5 min (bands at 320 k-points) on 16 vCPUs (Intel Xeon), summing to 22 min.", "BoltzTraP2, band interpolation and Boltzmann transport, 4 runs (20 atoms, 16 bands): from 4 s (85 irreducible k-points) to 15 s (1,539 irreducible k-points) on 4 vCPUs (AMD EPYC), summing to 28 s.", "Together these used 5.9 vCPU-hours."]}}